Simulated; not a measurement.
{"material": "C2/m Sr₂Ru₃O₁₀(100) on F-43m AlAs(110)", "family": "metals on semiconductors and insulators", "design": {"substrate": "AlAs", "film": "Sr2Ru3O10", "fit": 1}, "method": "One abrupt interface between two stoichiometric slabs in vacuum, at 0 K, with the film strained to the substrate. Indices are on the axes of each space group's standard setting. Each crystal was relaxed beforehand in r²SCAN+rVV10 in VASP. The learned potential PET-MAD ranked its faces and endings, and with D3 chose the arrangement, and but for magnetic metals and some other magnets set the film's thinning and inner displacements and each slab's far face, which DFT holds as they are. r²SCAN+rVV10 in our DFT code (PAW, 480 eV, dipole correction) relaxed up to 6 Å on each side of the interface, and the same atoms of each slab alone, for up to three pairs of endings. The values are those of the pair with the highest work of separation less the cost of its two cuts, which is the potential's less what the bare slabs gain in DFT. Band edges are those of the unstrained bulk crystals in HSE06, plus any spin–orbit shift from r²SCAN in VASP, lined up by the atoms' potentials in each slab's middle, and followed to the interface along any field there.", "check_against_measurements": {"summary": "The barriers were compared with published measurements on 249 pairs, whatever face was measured and with a pair's two barriers related by its measured gap, and were 0.45 eV off for electrons and 0.53 for holes (root mean square), with the largest misses on wide gaps. Their differences between two substrates under one metal beat predicting none, though for electrons only narrowly without the gaps of over 5 eV, but those between two metals on one substrate didn't: they were 0.44 eV off against 0.38, though 70% of those measured at 0.2 eV or more had the right sign. The works were compared with those of 62 pairs, mostly from liquid drops on ceramics or glass and then raised by 28% (the median by which the solid metals' calculated surface energies exceed their liquids' measured surface tensions), and were 0.76 J/m² too high on average, most of all on nitrides, SiC and diamond, and their differences were worse than predicting none (1.04 against 0.54 J/m²). The dipole is unchecked. Where two metals' barriers were calculated to differ by 0.65 eV or more, the measured difference was typically a third of that, so a ranking of metals is the calculation's, and may not hold in real contacts. The 25 electron barriers that were calculated at 0.6 eV or less, with 1.5 eV or more for holes, were 0.5 eV too low on average. About a fifth of the library was added after this comparison: most of its magnets, ordered alloys and semimetals, every crystal of over 24 atoms, and those with Pr, Nd or a noble gas. Eleven electron barriers with those metals, seven of them Cr's, were then 0.77 eV off, or 0.43 without Cr on BN, which was 2.2 eV too low. Three more were stopped unfinished.", "properties": {"electron barrier": {"bar": "missed, with an error in a change of substrate of 0.63 eV, against a bar of 0.40 and 1.31 for predicting no change", "least_change_taken_as_resolved": "0.65 eV"}, "hole barrier": {"bar": "missed, with an error in a change of substrate of 0.80 eV, against a bar of 0.40 and 1.71 for predicting no change", "least_change_taken_as_resolved": "0.8 eV"}}, "failed": {"a barrier's change between two metals on one substrate": "an error of 0.44 eV, against a bar of 0.40 and 0.38 for predicting no change", "work of separation": "an error in a change of 1.04 J/m², against a bar of 0.45 and 0.54 for predicting no change"}}, "known_limit": "Against measurements of liquid metals on crystals with a gap, this method's works of separation did worse than predicting no change. They are those of ideal, clean faces, and can be many times the measured ones, above all on diamond, SiC and nitrides. Our DFT code often warns that a k-mesh, which is shifted off Γ, lacks the crystal's symmetry. For 107 bulk crystals with that warning, the HSE06 gaps were within 0.1 eV of VASP's. Its effect on the slabs is untested.", "warnings": ["Nothing tests how far the two crystals would react in time, or whether this interface could be grown. Other faces, endings or oxygen contents can give very different values."], "caution": "Some of these results are doubtful; see the notes after them.", "substrate": {"formula": "AlAs", "space_group": "F-43m", "lattice_lengths_A": [5.667, 5.667, 5.667], "face": "(110)", "cells_in_the_ending": 1, "outer_planes_before_relaxing": "AlAs, AlAs at 2.0 Å", "on_the_relaxed_bare_face": "each element's outermost atom lies at a depth of 0.0 Å for As and 0.7 Å for Al", "hse06_gap_eV": 1.98, "r2scan_rvv10_gap_without_spin_orbit_coupling_eV": 1.76, "spin_orbit_coupling_included": true, "bare_ionisation_energy_eV": 5.74, "bare_electron_affinity_eV": 3.76}, "film": {"formula": "Sr2Ru3O10", "space_group": "C2/m", "lattice_lengths_A": [11.014, 5.528, 6.541], "face": "(100)", "cells_in_the_ending": 1, "outer_planes_before_relaxing": "SrO, O₂ at 0.5 Å, Ru₃O₄ at 1.9 Å", "on_the_relaxed_bare_face": "each element's outermost atom lies at a depth of 0.0 Å for O, 0.2 Å for Sr and 1.6 Å for Ru", "note": "The lattice lengths are the unstrained crystal's, and the bare levels the strained film's.", "bare_work_function_eV": 4.2}, "fit": "3 cells of Sr₂Ru₃O₁₀(100) on 5 of AlAs(110), with [010] along [001], in 113.6 Å² and 225 atoms; the film is strained by +2.5% and +2.1% in the plane and −1.9% along its normal", "values": {"electron_barrier_eV": 0.98, "hole_barrier_eV": 1.0, "work_of_separation_J_per_m2": 2.0, "shortest_distance_across_A": 1.68, "interface_dipole_eV": -0.55}, "standard_errors": {}, "definitions": {"electron_barrier_eV": "The substrate's conduction edge less the Fermi level.", "hole_barrier_eV": "The Fermi level less the substrate's valence edge.", "work_of_separation_J_per_m2": "The energy to part the interface into two relaxed slabs, with the film still strained.", "shortest_distance_across_A": "The shortest distance between an atom of the substrate and one of the film.", "interface_dipole_eV": "How far joining raises the film's levels against the substrate's, from where a common vacuum level puts them."}, "search": ["the learned potential PET-MAD, with D3's dispersion, relaxed 32 placings, and has a work of separation of 2.06 J/m² for this one", "AlAs ends, before relaxing and in one cell of its face, in AlAs, AlAs at 2.0 Å", "Sr₂Ru₃O₁₀ ends, before relaxing and in one cell of its face, in SrO, O₂ at 0.5 Å, Ru₃O₄ at 1.9 Å"], "other_endings": [], "bonding": "shortest distance across 1.68 Å (O–Al, the film's atom first); contacts within 1.17 times their covalent radii and 0.7 Å of both atoms' shortest: O–Al 7.9 per nm² at 1.68–1.88 Å, O–As 1.8 per nm² at 1.80–1.89 Å, Sr–As 2.6 per nm² at 2.91–3.62 Å", "structure": {"cell_A": [[0.0, 5.667, 0.0], [-20.037, 0.0, 0.0], [0.0, 0.0, 46.08]], "symbols": "Al As Al As Al As Al As Al As Al As Al As Al As Al As Al As Al As Al As Al As Al As Al As Al As Al As Al As Al As Al As Al As Al As Al As Al As Al As Al As Al As Al As Al As Al As Al As Al As Al As Al As Al As Al As Al As Al As Al As Al As Al As Al As Al As Al As Al As Sr O O O O O Ru Ru Ru O O O O O Sr Sr O O O O O Ru Ru Ru O O O O O Sr Sr O O O O O Ru Ru Ru O O O O O Sr Sr O O O O O Ru Ru Ru O O O O O Sr Sr O O O O O Ru Ru Ru O O O O O Sr Sr O O O O O Ru Ru Ru O O O O O Sr Sr O O O O O Ru Ru Ru O O O O O Sr Sr O O O O O Ru Ru Ru O O O O O Sr Sr O O O O O Ru Ru Ru O O O O O Sr", "substrate_atoms": 90, "positions_from_the_learned_potential_A": [[-16.03, 5.24, 7.82], [-14.03, 4.08, 7.14], [-14.02, 2.85, 9.26], [-16.03, 1.43, 9.37], [-16.03, 5.65, 11.38], [-14.02, 4.22, 11.34], [-14.03, 2.83, 13.36], [-16.03, 1.42, 13.36], [-16.03, 0.0, 15.36], [-14.03, 4.25, 15.36], [-14.03, 2.83, 17.37], [-16.03, 1.42, 17.37], [-16.03, 0.13, 19.48], [-14.07, 4.32, 19.43], [-14.08, 2.95, 21.47], [-16.14, 1.63, 21.61], [-15.76, 0.61, 23.85], [-14.07, 4.42, 23.49], [-12.03, 5.24, 7.82], [-10.02, 4.08, 7.14], [-10.02, 2.85, 9.26], [-12.02, 1.43, 9.37], [-12.02, 5.65, 11.38], [-10.02, 4.22, 11.34], [-10.02, 2.83, 13.36], [-12.02, 1.42, 13.36], [-12.02, 0.0, 15.36], [-10.02, 4.25, 15.36], [-10.02, 2.83, 17.37], [-12.02, 1.42, 17.37], [-12.04, 0.04, 19.41], [-10.05, 4.27, 19.29], [-10.0, 2.8, 21.23], [-12.12, 1.51, 21.39], [-11.84, 0.17, 23.44], [-9.95, 4.48, 22.83], [-8.02, 5.24, 7.82], [-6.01, 4.08, 7.14], [-6.01, 2.85, 9.26], [-8.02, 1.43, 9.37], [-8.01, 5.65, 11.38], [-6.01, 4.22, 11.34], [-6.01, 2.83, 13.36], [-8.01, 1.42, 13.36], [-8.01, 0.0, 15.36], [-6.01, 4.25, 15.36], [-6.01, 2.83, 17.37], [-8.01, 1.42, 17.37], [-8.04, 0.02, 19.4], [-6.02, 4.29, 19.27], [-6.05, 2.87, 21.22], [-7.99, 1.43, 21.4], [-7.94, 5.65, 23.48], [-6.03, 4.2, 23.16], [-4.01, 5.24, 7.82], [-2.01, 4.08, 7.14], [-2.0, 2.85, 9.26], [-4.01, 1.43, 9.37], [-4.01, 5.65, 11.38], [-2.0, 4.22, 11.34], [-2.0, 2.83, 13.36], [-4.01, 1.42, 13.36], [-4.01, 0.0, 15.36], [-2.0, 4.25, 15.36], [-2.0, 2.83, 17.37], [-4.01, 1.42, 17.37], [-3.98, 5.61, 19.33], [-1.96, 4.14, 19.46], [-1.98, 2.58, 21.44], [-4.03, 1.41, 21.27], [-4.26, 0.13, 23.28], [-1.83, 4.17, 23.33], [-0.0, 5.24, 7.82], [-18.04, 4.08, 7.14], [-18.03, 2.85, 9.26], [-0.0, 1.43, 9.37], [-20.04, 5.65, 11.38], [-18.03, 4.22, 11.34], [-18.03, 2.83, 13.36], [0.0, 1.42, 13.36], [0.0, 0.0, 15.36], [-18.03, 4.25, 15.36], [-18.03, 2.83, 17.37], [-20.04, 1.42, 17.37], [-0.0, 5.57, 19.24], [-17.98, 4.28, 19.33], [-18.22, 3.0, 21.35], [-19.94, 1.22, 21.29], [-19.22, 0.55, 24.9], [-19.57, 4.91, 22.76], [-9.02, 3.47, 38.78], [-8.96, 0.61, 38.94], [-4.98, 0.63, 38.67], [-4.97, 3.46, 38.49], [-7.16, 4.9, 37.46], [-7.16, 2.02, 37.46], [-8.45, 0.63, 37.25], [-5.12, 1.93, 37.28], [-5.12, 4.99, 37.28], [-9.86, 2.07, 37.0], [-9.86, 4.85, 36.99], [-5.37, 3.46, 36.15], [-5.29, 0.62, 35.85], [-8.44, 0.61, 35.45], [-7.95, 3.46, 35.43], [-10.46, 0.62, 33.85], [-9.95, 3.44, 33.86], [-6.52, 3.44, 33.44], [-6.43, 0.6, 33.2], [-8.54, 2.04, 32.11], [-8.52, 4.81, 32.1], [-9.88, 3.43, 32.03], [-6.56, 4.76, 32.03], [-6.53, 2.11, 32.03], [-11.24, 4.82, 31.95], [-11.25, 2.05, 31.95], [-6.67, 0.61, 30.85], [-6.58, 3.43, 30.61], [-9.84, 3.43, 30.2], [-9.32, 0.58, 30.21], [-5.22, 3.49, 28.7], [-4.56, 0.37, 28.69], [-7.76, 0.57, 28.12], [-7.68, 3.42, 27.89], [-9.79, 4.94, 26.76], [-9.75, 1.94, 26.94], [-11.14, 0.63, 26.91], [-7.8, 1.9, 26.7], [-7.82, 4.94, 26.69], [-5.8, 1.92, 26.71], [-5.81, 4.87, 26.55], [-7.95, 3.41, 25.53], [-7.89, 0.59, 25.13], [-11.22, 0.93, 24.83], [-10.89, 3.28, 25.32], [-2.34, 3.47, 38.78], [-2.28, 0.61, 38.94], [-18.33, 0.63, 38.67], [-18.33, 3.46, 38.49], [-0.48, 4.9, 37.46], [-0.48, 2.02, 37.46], [-1.78, 0.63, 37.25], [-18.48, 1.93, 37.28], [-18.48, 4.99, 37.28], [-3.18, 2.07, 37.0], [-3.18, 4.85, 36.99], [-18.73, 3.46, 36.15], [-18.65, 0.62, 35.85], [-1.76, 0.61, 35.45], [-1.27, 3.46, 35.43], [-3.78, 0.62, 33.85], [-3.27, 3.44, 33.86], [-19.87, 3.44, 33.44], [-19.79, 0.6, 33.2], [-1.86, 2.04, 32.11], [-1.84, 4.81, 32.1], [-3.2, 3.43, 32.03], [-19.91, 4.76, 32.03], [-19.89, 2.11, 32.03], [-4.57, 4.82, 31.95], [-4.57, 2.05, 31.95], [-20.02, 0.61, 30.85], [-19.94, 3.43, 30.61], [-3.16, 3.43, 30.2], [-2.64, 0.58, 30.21], [-18.6, 3.53, 28.64], [-18.11, 0.71, 28.69], [-0.96, 0.61, 27.99], [-0.87, 3.47, 27.63], [-3.07, 4.91, 26.68], [-3.07, 1.94, 26.97], [-4.45, 0.55, 26.89], [-1.18, 1.9, 26.55], [-1.17, 5.03, 26.51], [-19.08, 1.98, 26.07], [-19.04, 4.97, 26.2], [-1.49, 3.55, 25.01], [-1.02, 0.68, 24.97], [-4.19, 0.85, 24.81], [-4.27, 3.23, 25.33], [-15.7, 3.47, 38.78], [-15.63, 0.61, 38.94], [-11.66, 0.63, 38.67], [-11.65, 3.46, 38.49], [-13.84, 4.9, 37.46], [-13.84, 2.02, 37.46], [-15.13, 0.63, 37.25], [-11.8, 1.93, 37.28], [-11.8, 4.99, 37.28], [-16.53, 2.07, 37.0], [-16.54, 4.85, 36.99], [-12.05, 3.46, 36.15], [-11.97, 0.62, 35.85], [-15.12, 0.61, 35.45], [-14.63, 3.46, 35.43], [-17.13, 0.62, 33.85], [-16.63, 3.44, 33.86], [-13.19, 3.44, 33.44], [-13.11, 0.6, 33.2], [-15.21, 2.04, 32.11], [-15.2, 4.81, 32.1], [-16.56, 3.43, 32.03], [-13.23, 4.76, 32.03], [-13.21, 2.11, 32.03], [-17.92, 4.82, 31.95], [-17.92, 2.05, 31.95], [-13.34, 0.61, 30.85], [-13.26, 3.43, 30.61], [-16.52, 3.43, 30.2], [-16.0, 0.58, 30.21], [-11.85, 3.59, 28.72], [-11.29, 0.46, 28.7], [-14.42, 0.8, 28.18], [-14.31, 3.67, 27.88], [-16.37, 5.04, 26.84], [-16.42, 2.2, 26.96], [-17.66, 0.74, 26.98], [-14.43, 2.1, 26.77], [-14.43, 5.21, 26.69], [-12.46, 2.08, 26.81], [-12.48, 4.99, 26.5], [-14.6, 3.74, 25.19], [-14.62, 0.96, 25.17], [-17.39, 0.7, 24.54], [-17.27, 3.49, 25.17]], "relaxed_positions_A": [[-16.03, 5.24, 7.82], [-14.03, 4.08, 7.14], [-14.02, 2.85, 9.26], [-16.03, 1.43, 9.37], [-16.03, 5.65, 11.38], [-14.02, 4.22, 11.34], [-14.03, 2.83, 13.36], [-16.03, 1.42, 13.36], [-16.03, 0.0, 15.36], [-14.03, 4.25, 15.36], [-14.03, 2.83, 17.37], [-16.03, 1.42, 17.37], [-16.03, 0.13, 19.49], [-14.07, 4.31, 19.44], [-14.06, 2.95, 21.49], [-16.13, 1.63, 21.63], [-15.76, 0.6, 23.89], [-14.06, 4.43, 23.53], [-12.03, 5.24, 7.82], [-10.02, 4.08, 7.14], [-10.02, 2.85, 9.26], [-12.02, 1.43, 9.37], [-12.02, 5.65, 11.38], [-10.02, 4.22, 11.34], [-10.02, 2.83, 13.36], [-12.02, 1.42, 13.36], [-12.02, 0.0, 15.36], [-10.02, 4.25, 15.36], [-10.02, 2.83, 17.37], [-12.02, 1.42, 17.37], [-12.04, 0.03, 19.41], [-10.05, 4.27, 19.29], [-9.99, 2.81, 21.25], [-12.11, 1.49, 21.4], [-11.77, 0.17, 23.44], [-9.9, 4.45, 22.91], [-8.02, 5.24, 7.82], [-6.01, 4.08, 7.14], [-6.01, 2.85, 9.26], [-8.02, 1.43, 9.37], [-8.01, 5.65, 11.38], [-6.01, 4.22, 11.34], [-6.01, 2.83, 13.36], [-8.01, 1.42, 13.36], [-8.01, 0.0, 15.36], [-6.01, 4.25, 15.36], [-6.01, 2.83, 17.37], [-8.01, 1.42, 17.37], [-8.03, 0.02, 19.4], [-6.01, 4.29, 19.27], [-6.04, 2.88, 21.24], [-7.98, 1.43, 21.39], [-7.91, 5.67, 23.46], [-6.02, 4.17, 23.2], [-4.01, 5.24, 7.82], [-2.01, 4.08, 7.14], [-2.0, 2.85, 9.26], [-4.01, 1.43, 9.37], [-4.01, 5.65, 11.38], [-2.0, 4.22, 11.34], [-2.0, 2.83, 13.36], [-4.01, 1.42, 13.36], [-4.01, 0.0, 15.36], [-2.0, 4.25, 15.36], [-2.0, 2.83, 17.37], [-4.01, 1.42, 17.37], [-3.98, 5.61, 19.35], [-1.97, 4.14, 19.47], [-1.99, 2.59, 21.48], [-4.05, 1.4, 21.3], [-4.27, 0.13, 23.34], [-1.82, 4.22, 23.36], [-0.0, 5.24, 7.82], [-18.04, 4.08, 7.14], [-18.03, 2.85, 9.26], [-0.0, 1.43, 9.37], [-20.04, 5.65, 11.38], [-18.03, 4.22, 11.34], [-18.03, 2.83, 13.36], [0.0, 1.42, 13.36], [0.0, 0.0, 15.36], [-18.03, 4.25, 15.36], [-18.03, 2.83, 17.37], [-20.04, 1.42, 17.37], [-0.01, 5.58, 19.25], [-17.99, 4.29, 19.33], [-18.22, 2.99, 21.35], [-19.96, 1.23, 21.31], [-19.22, 0.54, 24.93], [-19.56, 4.92, 22.76], [-8.98, 3.52, 38.8], [-8.91, 0.66, 38.96], [-4.93, 0.68, 38.69], [-4.93, 3.51, 38.51], [-7.12, 4.95, 37.48], [-7.12, 2.07, 37.48], [-8.41, 0.68, 37.27], [-5.08, 1.98, 37.3], [-5.08, 5.04, 37.3], [-9.81, 2.12, 37.02], [-9.82, 4.9, 37.01], [-5.33, 3.51, 36.17], [-5.25, 0.67, 35.87], [-8.4, 0.66, 35.47], [-7.91, 3.51, 35.45], [-10.41, 0.67, 33.87], [-9.91, 3.49, 33.88], [-6.47, 3.49, 33.46], [-6.39, 0.65, 33.22], [-8.49, 2.09, 32.13], [-8.48, 4.86, 32.12], [-9.84, 3.48, 32.05], [-6.51, 4.81, 32.05], [-6.49, 2.16, 32.05], [-11.2, 4.87, 31.97], [-11.2, 2.1, 31.97], [-6.62, 0.66, 30.87], [-6.54, 3.48, 30.63], [-9.8, 3.48, 30.22], [-9.28, 0.63, 30.23], [-5.17, 3.47, 28.71], [-4.56, 0.39, 28.77], [-7.77, 0.56, 28.14], [-7.65, 3.42, 27.92], [-9.75, 4.94, 26.73], [-9.73, 1.92, 26.9], [-11.1, 0.62, 26.94], [-7.78, 1.87, 26.69], [-7.79, 4.93, 26.69], [-5.77, 1.91, 26.79], [-5.77, 4.88, 26.63], [-7.85, 3.39, 25.56], [-7.83, 0.58, 25.12], [-11.2, 0.95, 24.84], [-10.96, 3.29, 25.36], [-2.3, 3.52, 38.8], [-2.24, 0.66, 38.96], [-18.29, 0.68, 38.69], [-18.29, 3.51, 38.51], [-0.44, 4.95, 37.48], [-0.44, 2.07, 37.48], [-1.73, 0.68, 37.27], [-18.43, 1.98, 37.3], [-18.44, 5.04, 37.3], [-3.14, 2.12, 37.02], [-3.14, 4.9, 37.01], [-18.69, 3.51, 36.17], [-18.61, 0.67, 35.87], [-1.72, 0.66, 35.47], [-1.23, 3.51, 35.45], [-3.73, 0.67, 33.87], [-3.23, 3.49, 33.88], [-19.83, 3.49, 33.46], [-19.75, 0.65, 33.22], [-1.82, 2.09, 32.13], [-1.8, 4.86, 32.12], [-3.16, 3.48, 32.05], [-19.87, 4.81, 32.05], [-19.85, 2.16, 32.05], [-4.52, 4.87, 31.97], [-4.53, 2.1, 31.97], [-19.98, 0.66, 30.87], [-19.89, 3.48, 30.63], [-3.12, 3.48, 30.22], [-2.6, 0.63, 30.23], [-18.51, 3.58, 28.67], [-18.08, 0.73, 28.71], [-0.96, 0.57, 28.06], [-0.8, 3.44, 27.68], [-3.07, 4.87, 26.75], [-3.05, 1.93, 27.02], [-4.42, 0.54, 26.99], [-1.14, 1.85, 26.66], [-1.17, 4.99, 26.57], [-19.07, 1.96, 26.07], [-19.04, 4.96, 26.22], [-1.51, 3.55, 25.0], [-1.02, 0.67, 25.06], [-4.2, 0.82, 24.87], [-4.25, 3.2, 25.36], [-15.66, 3.52, 38.8], [-15.59, 0.66, 38.96], [-11.61, 0.68, 38.69], [-11.61, 3.51, 38.51], [-13.8, 4.95, 37.48], [-13.8, 2.07, 37.48], [-15.09, 0.68, 37.27], [-11.76, 1.98, 37.3], [-11.76, 5.04, 37.3], [-16.49, 2.12, 37.02], [-16.5, 4.9, 37.01], [-12.01, 3.51, 36.17], [-11.93, 0.67, 35.87], [-15.08, 0.66, 35.47], [-14.59, 3.51, 35.45], [-17.09, 0.67, 33.87], [-16.58, 3.49, 33.88], [-13.15, 3.49, 33.46], [-13.07, 0.65, 33.22], [-15.17, 2.09, 32.13], [-15.16, 4.86, 32.12], [-16.52, 3.48, 32.05], [-13.19, 4.81, 32.05], [-13.17, 2.16, 32.05], [-17.88, 4.87, 31.97], [-17.88, 2.1, 31.97], [-13.3, 0.66, 30.87], [-13.22, 3.48, 30.63], [-16.48, 3.48, 30.22], [-15.96, 0.63, 30.23], [-11.81, 3.6, 28.73], [-11.23, 0.44, 28.73], [-14.41, 0.76, 28.24], [-14.25, 3.64, 27.88], [-16.38, 5.02, 26.88], [-16.39, 2.17, 26.95], [-17.64, 0.73, 26.99], [-14.43, 2.05, 26.84], [-14.44, 5.2, 26.7], [-12.44, 2.04, 26.87], [-12.45, 4.97, 26.53], [-14.61, 3.71, 25.19], [-14.61, 0.95, 25.23], [-17.37, 0.67, 24.6], [-17.29, 3.5, 25.18]], "largest_force_eV_per_A": 0.016}, "notes_on_the_results": {"warnings": ["The joined cell has rearranged, moving an atom of Al in AlAs by 1.8 Å, and another search could end elsewhere.", "The crystals have begun to react or mix, and the values include that. These atoms have lost at least half of their shortest bonds to their own crystal, and are bonded to the other: 1 Al of AlAs (from As to O) and 1 O of Sr₂Ru₃O₁₀ (from Ru to Al)."]}, "run_times": ["structure search with the learned potential PET-MAD and D3 (225 atoms): 767 s on 16 vCPUs (AMD EPYC).", "r²SCAN+rVV10 potentials and edges of a bulk crystal in our DFT code (2 atoms): 4 s on 16 vCPUs (AMD EPYC).", "HSE06 band edges of a bulk crystal in our DFT code (2 atoms): 6 s on 16 vCPUs (AMD EPYC).", "r²SCAN+rVV10 relaxation of a slab in our DFT code, 3 runs (90 to 225 atoms): 106 to 2,327 s each on 16 vCPUs (AMD EPYC, Intel Xeon).", "r²SCAN+rVV10 single point of a slab in our DFT code (225 atoms): 303 s on 60 vCPUs (Intel Xeon).", "r²SCAN+rVV10 single point of a slab in our DFT code, 2 runs (90 to 135 atoms): 92 to 208 s each on 16 vCPUs (Intel Xeon)."]}